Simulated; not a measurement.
{"property": "cleavage", "host": "CaO", "host_structure": "rock-salt", "plane": "(1 1 1)", "series": ["The cleavage of rock-salt CaO", "The cleavage of rock-salt crystals on (1 1 1)"], "definition": "The work of separation is the energy to part the crystal at a cut, per unit area, and so is the sum of the two new faces' energies. The rigid one moves the two sides apart with no atom relaxed, and the traction is its slope with the opening. The cut is the one with the lowest relaxed work that was found in the plane's own cell, and the lowest work also counts any wider cell that was searched. Griffith's toughness is the stress intensity at which a sharp mode-I crack on this plane releases the lowest work, by anisotropic elasticity in plane strain. It is given as a range over the directions of the crack's front. It leaves out lattice trapping and plastic flow, so a ductile metal's real toughness is far higher. The z axis is the plane's normal, so a slab's upper face is (1 1 1).", "method": "r²SCAN in VASP 6.6.1 (a patched build), on 12 atoms that are 16.6 Å thick, in a cell of 3.39 × 3.39 Å at 60°, with about 12.5 Å of vacuum once they're apart. The learned potential PET-MAD ranked 1 cut of the plane's own cell, and searched the lowest for other forms, in 58 relaxations from shakes and bursts of heat. It searched 1 doubled cell and the 2×2 one likewise, for reconstructions and stepped cuts, in 2738 more. r²SCAN then relaxed the starts that are listed, and every value and structure here is DFT's. No atom was added or removed, and a reconstruction of a longer period would be missed. Forms in which N or O pairs as in a molecule were left out, where there was any other. Proposed forms in which a layer peels off were left out, since in a metastable crystal they begin another phase. So were clean faces on which the search's heat or hard shakes had put an atom on another element's site, or sunk one metal below another, which takes diffusion. The slab's middle, with 4 of its atoms, was held as in the crystal. The rest was relaxed on 25 k-points, and the energy is on 48 k-points, with Gaussian smearing of 0.07 eV and, where its faces differ, a dipole correction. A relaxation had that only if the slab has a gap and its two vacuum levels differ by over 1 eV. The closed cell has the same points in the plane, and its cut was opened by lengthening its third vector. All values are from plane waves to 600 eV and the PAW datasets Ca_sv_GW and O_GW_new. Stresses were corrected for the basis's Pulay stress. Moments, parallel on each face, were tried on the atoms that lose bonds, in the rigid cut and in any low slab with a gap under 0.6 eV. A magnetic state is given if it's over 4 meV lower, so where moments are just setting in, a traction can be too high by a few per cent of the peak. PBEsol and r²SCAN+rVV10 repeated the key energies, and the traction at r²SCAN's peak, as single points on its structures, strained to their own lattices, but for r²SCAN+rVV10, which is on r²SCAN's. HSE06 repeated the relaxed work on the unstrained structures and 25 k-points, with r²SCAN's change to the finer mesh added. The other functionals had the starting moments of r²SCAN's magnetic states, and tried no others. Bader's charges are from critic2. Neighbours are listed out to 2.92 Å, or to 1.22 times the nearest one's distance if that is more, and gaps are those on the k-mesh. There is no spin–orbit coupling, zero-point motion or temperature.", "known_errors": "On the cases calculated so far, the main method missed its check against published measurements, most of them taken from abstracts or at second hand: Griffith's toughness was off by 31% (0.18 MPa√m) at the median of 37 measured planes of brittle crystals, and too low in 25, and the order was right in 92% of the pairs whose measurements differ by over 30%. The plane of lowest toughness was one that is seen to cleave most readily in 36 of 47 crystals. In a sample of planes, a finer k-mesh or a thicker slab moved the work by under 1%, but by 3% where a face reconstructs deeply. Single points in a second code, our DFT code, on the same structures gave most works within 2%, and all within about 4%. With dispersion a slab still attracts its images: twice the vacuum raised such functionals' works by up to 0.013 J/m², which is 3% of a layered crystal's. A harder search of the wider cells was then added wherever a wider form competes, except in metallic elements, but such a plane may have a still lower one. The traction is that of the cut of the lowest rigid work, and on the learned potential another cut's peak is over 10% lower in 4% of planes.", "doubts": ["Some of these results are doubtful; see the notes after them."], "rigid_work_of_separation_J_per_m2": {"r2SCAN": 9.76, "PBEsol": 9.41, "r2SCAN+rVV10": 10.03}, "relaxed_work_of_separation_J_per_m2": {"r2SCAN": 8.74, "PBEsol": 8.75, "r2SCAN+rVV10": 9.03, "HSE06": 8.51}, "relaxed_work_of_separation_in_a_wider_cell_J_per_m2": {"r2SCAN": 3.46, "PBEsol": 3.22, "r2SCAN+rVV10": 3.82, "HSE06": 3.18}, "agreement_on_the_lowest_work": "The methods span 0.64 J/m², or 19% of their mean size.", "peak_traction_GPa": {"r2SCAN": 55.5, "PBEsol": 53.0, "r2SCAN+rVV10": 56.2}, "agreement_on_the_traction": "The methods span 3.2 GPa, or 6% of their mean size.", "opening_at_the_peak_r2SCAN_ang": 0.93, "Griffith_toughness_r2SCAN_MPa_sqrt_m": [0.85, 0.85], "stiffness_along_the_normal_r2SCAN_GPa": 223, "cut": {"bonds_broken_in_the_cell": "3 Ca–O of 2.40 Å", "outermost_atoms": "1 Ca on the upper face and 1 O on the lower", "gap_between_its_atomic_planes_ang": 1.38, "bonds_broken_per_nm2": 30.2, "rigid_work_per_broken_bond_r2SCAN_eV": 2.02}, "perfect_crystal_r2SCAN": {"space_group": "Fm-3m (225)", "conventional_cell_to_which_the_indices_refer": {"a_ang": 4.792}, "gap_eV": 4.2, "atoms": [{"element": "O", "neighbours_ang": "6 Ca at 2.396", "bader_charge_e": -1.52}, {"element": "Ca", "neighbours_ang": "6 O at 2.396", "bader_charge_e": 1.52}]}, "rigid_opening_r2SCAN": {"columns": ["opening_ang", "energy_J_per_m2", "traction_GPa", "gap_eV", "largest_moment_muB"], "rows": ["0 | 0.0 | 0.0 | 4.2 | –", "0.15 | 0.138 | 17.8 | 3.97 | –", "0.3 | 0.516 | 32.0 | 3.44 | –", "0.45 | 1.08 | 42.6 | 2.79 | –", "0.6 | 1.776 | 49.8 | 2.13 | –", "0.8 | 2.828 | 54.7 | 1.3 | –", "0.93 | 3.546 | 55.5 | 0.82 | –", "1.05 | 4.208 | 54.8 | 0.44 | –", "1.4 | 5.989 | 44.8 | 0.0 | 0.18", "1.9 | 7.691 | 23.5 | 0.0 | 0.45", "2.6 | 8.692 | 8.42 | 0.0 | 0.62", "3.6 | 9.261 | 2.55 | 0.0 | 0.73", "apart | 9.757 | – | 0.0 | 0.84"]}, "starts_on_the_coarser_mesh_r2SCAN": [{"start": "the rigid cut", "work_J_per_m2": 9.73}, {"start": "a trial of moments", "work_J_per_m2": 9.26}, {"start": "a shake of the best", "work_J_per_m2": 8.74, "ended": "as the one given"}, {"start": "the potential's lowest", "cells": 4, "cut": "another, which is stepped", "work_J_per_m2": 3.46, "ended": "as the one given"}, {"start": "the potential's lowest", "cells": 2, "cut": "another, which is stepped", "work_J_per_m2": 4.4}, {"start": "the potential's lowest", "cells": 2, "work_J_per_m2": 8.61}, {"start": "a trial of moments", "cells": 2, "work_J_per_m2": 8.57}, {"start": "a shake of the best", "cells": 4, "cut": "another, which is stepped", "work_J_per_m2": 3.46}], "relaxed_slab_r2SCAN": {"slab_gap_eV": 0.0, "work_function_eV": {"upper_face": 4.03, "lower_face": 6.63}, "moment_muB_per_cell": 1.01, "outermost_atoms_of_the_upper_face": [{"element": "Ca", "depth_ang": 0.0, "moved_outwards_ang": 0.04, "moved_sideways_ang": 0.01, "neighbours_ang": "3 O at 2.365", "bader_charge_e": 0.89, "moment_muB": 0.03}, {"element": "O", "depth_ang": 1.33, "moved_outwards_ang": 0.09, "moved_sideways_ang": 0.01, "neighbours_ang": "3 Ca at 2.365, 3 Ca at 2.450", "bader_charge_e": -1.58, "moment_muB": 0.0}], "outermost_atoms_of_the_lower_face": [{"element": "O", "depth_ang": 0.0, "moved_outwards_ang": -0.27, "moved_sideways_ang": 0.0, "neighbours_ang": "3 Ca at 2.207", "bader_charge_e": -0.86, "moment_muB": 0.7}, {"element": "Ca", "depth_ang": 1.02, "moved_outwards_ang": 0.09, "moved_sideways_ang": 0.0, "neighbours_ang": "3 O at 2.207, 3 O at 2.464", "bader_charge_e": 1.53, "moment_muB": 0.0}], "structure": {"cell_ang": [[3.388, 0.0, 0.0], [1.694, 2.934, 0.0], [0.0, 0.0, 27.7]], "atoms_ang": ["O -1.696 -0.978 6.518", "Ca 1.691 0.977 7.540", "O -0.002 0.000 9.037", "Ca 3.387 1.956 10.328", "O 1.694 0.979 11.783", "Ca 5.082 2.935 13.166", "O 3.388 1.957 14.549", "Ca 6.776 3.913 15.933", "O 5.084 2.936 17.403", "Ca 8.475 4.894 18.701", "O 6.784 3.918 20.175", "Ca 10.171 5.873 21.504"]}}, "slab_in_the_wider_cell_r2SCAN": {"cell": "6.78 × 6.78 Å at 60°", "sort": "a stepped cut, which shares the atoms otherwise between the sides", "slab_gap_eV": 2.82, "ionisation_energy_of_the_highest_filled_level_which_may_be_a_surface_state_eV": {"upper_face": 3.26, "lower_face": 5.19}, "outermost_atoms_of_the_upper_face": [{"element": "Ca", "depth_ang": 0.0, "neighbours_ang": "3 O at 2.150", "bader_charge_e": 1.47}, {"element": "O", "depth_ang": 1.21, "neighbours_ang": "1 Ca at 2.150, 2 Ca at 2.270, 1 Ca at 2.287", "bader_charge_e": -1.5}, {"element": "Ca", "depth_ang": 2.03, "neighbours_ang": "3 O at 2.287, 3 O at 2.674", "bader_charge_e": 1.56}], "outermost_atoms_of_the_lower_face": [{"element": "O", "depth_ang": 0.0, "neighbours_ang": "3 Ca at 2.149", "bader_charge_e": -1.49}, {"element": "Ca", "depth_ang": 1.18, "neighbours_ang": "1 O at 2.149, 2 O at 2.257, 1 O at 2.341", "bader_charge_e": 1.48}, {"element": "O", "depth_ang": 2.18, "neighbours_ang": "3 Ca at 2.341, 3 Ca at 2.557", "bader_charge_e": -1.54}], "structure": {"cell_ang": [[6.776, 0.0, 0.0], [3.388, 5.869, 0.0], [0.0, 0.0, 30.5]], "atoms_ang": ["O -1.694 -0.979 6.588", "O 1.694 3.043 9.105", "O 3.483 -0.055 9.105", "O 5.083 2.934 8.768", "Ca 3.348 1.932 10.358", "Ca 3.248 3.993 7.772", "Ca 5.083 0.815 7.772", "Ca 6.917 3.993 7.772", "O -0.094 -0.055 9.105", "O 3.412 3.898 11.793", "O 5.083 1.005 11.793", "O 6.753 3.898 11.793", "Ca 5.083 2.934 13.166", "Ca 5.083 4.936 10.358", "Ca 6.817 1.932 10.358", "Ca 8.471 4.890 10.519", "O 1.694 0.977 11.757", "O 5.083 4.890 14.549", "O 6.777 1.956 14.549", "O 8.471 4.890 14.549", "Ca 6.777 3.912 15.933", "Ca 6.777 5.868 13.166", "Ca 8.471 2.934 13.166", "Ca 10.165 5.868 13.166", "O 3.389 1.956 14.549", "O 6.777 5.868 17.316", "O 8.471 2.934 17.316", "O 10.165 5.868 17.316", "Ca 8.471 4.890 18.690", "Ca 8.471 6.846 15.933", "Ca 10.165 3.912 15.933", "Ca 11.859 6.846 15.933", "O 5.083 2.934 17.316", "O 8.471 6.807 20.101", "O 10.131 3.931 20.101", "O 11.859 6.846 20.010", "Ca 10.238 5.910 21.360", "Ca 10.137 7.840 18.702", "Ca 11.859 4.858 18.702", "Ca 13.581 7.840 18.702", "O 6.810 3.931 20.101", "O 10.318 7.736 22.707", "O 11.859 5.067 22.707", "O 13.400 7.736 22.707", "Ca 11.859 6.846 23.913", "Ca 11.859 8.718 21.360", "Ca 13.480 5.910 21.360", "Ca 15.247 8.802 21.882"]}}, "notes_on_the_results": {"doubts": ["HSE06 ended with another total moment than r²SCAN's, so its value may be another state's.", "The narrow slab's relaxation reaches its held middle, whose bonds changed by up to 2.2% and whose forces reach 1.3 eV/Å. So a thicker slab may give a lower work.", "The narrow slab relaxed without the dipole correction, though its faces' levels differ by 2.6 eV. With it its ions would move a little, and those levels with them.", "The cut's two faces differ, and charge or a field can pass between them through so thin a slab. The work may then depend on its thickness. The rigid cut has no gap, as is usual for a polar cut, whose work may be much lower with a stepped cut in a larger cell than was searched."]}, "run_times": ["r²SCAN relaxation of the crystal, in VASP (2 atoms): 82 s on 16 vCPUs (AMD EPYC).", "a search of cuts and their faces on the learned potential PET-MAD (12 atoms): 96 s on 16 vCPUs (AMD EPYC).", "r²SCAN relaxation of a slab, in VASP, 6 runs (12 to 24 atoms): 304 to 4,603 s each on 16 vCPUs (AMD EPYC, Intel Xeon).", "r²SCAN relaxation of a slab, from a shake, in VASP (12 atoms): 1,521 s on 16 vCPUs (AMD EPYC).", "r²SCAN single point of the closed cell, in VASP, 2 runs (12 atoms): 32 to 48 s each on 16 vCPUs (Intel Xeon).", "r²SCAN single point of a slab, in VASP, 3 runs (12 atoms): 464 to 1,857 s each on 16 vCPUs (AMD EPYC).", "r²SCAN single point of a partly opened cut, in VASP, 11 runs (12 atoms): 47 to 806 s each on 16 vCPUs (AMD EPYC, Intel Xeon).", "PBEsol relaxation of the crystal, in VASP (2 atoms): 10 s on 16 vCPUs (AMD EPYC).", "PBEsol single point of the closed cell, in VASP (12 atoms): 22 s on 16 vCPUs (AMD EPYC).", "PBEsol single point of a slab, in VASP, 3 runs (12 atoms): 411 to 1,429 s each on 16 vCPUs (AMD EPYC, Intel Xeon).", "PBEsol single point of a partly opened cut, in VASP (12 atoms): 34 s on 16 vCPUs (Intel Xeon).", "r²SCAN+rVV10 single point of the closed cell, in VASP (12 atoms): 74 s on 16 vCPUs (AMD EPYC).", "r²SCAN+rVV10 single point of a slab, in VASP, 2 runs (12 atoms): 1,117 to 2,982 s each on 16 vCPUs (AMD EPYC, Intel Xeon).", "r²SCAN+rVV10 single point of a partly opened cut, in VASP (12 atoms): 72 s on 16 vCPUs (AMD EPYC).", "HSE06 single point of the closed cell, in VASP (12 atoms): 360 s on 32 vCPUs (Intel Xeon).", "HSE06 single point of a slab, in VASP, 3 runs (12 to 48 atoms): 9,213 to 34,767 s each on 32 vCPUs (AMD EPYC).", "a search of faces in a wider cell on the learned potential PET-MAD, 4 runs (24 to 48 atoms): 573 to 4,930 s each on 16 vCPUs (AMD EPYC).", "r²SCAN relaxation of a slab, in VASP, 3 runs (48 atoms): 1,308 to 6,496 s each on 32 vCPUs (AMD EPYC).", "r²SCAN trial of moments, in VASP (24 atoms): 1,790 s on 16 vCPUs (Intel Xeon).", "r²SCAN relaxation of a slab, from a shake, in VASP (48 atoms): 3,005 s on 32 vCPUs (Intel Xeon).", "r²SCAN single point of a slab, in VASP, 5 runs (48 atoms): 498 to 11,049 s each on 32 vCPUs (AMD EPYC, Intel Xeon).", "PBEsol single point of a slab, in VASP, 2 runs (48 atoms): 375 to 2,561 s each on 32 vCPUs (AMD EPYC, Intel Xeon).", "r²SCAN+rVV10 single point of a slab, in VASP, 2 runs (48 atoms): 844 to 10,829 s each on 32 vCPUs (AMD EPYC).", "a single point, in VASP, with no result as it passed its time limit: 36,004 s on 32 vCPUs (AMD EPYC).", "r²SCAN phonons and stiffness of the unstrained crystal, in VASP (32 atoms): 330 s on 32 vCPUs (AMD EPYC)."]}